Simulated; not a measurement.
{"material": "Pnma LaYO₃(100) on Pnma SnS(100)", "family": "junctions of semiconductors and insulators", "design": {"substrate": "SnS", "film": "LaYO3", "fit": 1}, "method": "One abrupt interface between two stoichiometric slabs in vacuum, at 0 K, with the film strained to the substrate. Indices are on the axes of each space group's standard setting. Each crystal was relaxed beforehand in r²SCAN+rVV10 in VASP. The learned potential PET-MAD ranked its faces and endings, and with D3 chose the arrangement, and but for magnetic metals and some other magnets set the film's thinning and inner displacements and each slab's far face, which DFT holds as they are. r²SCAN+rVV10 in our DFT code (PAW, 480 eV, dipole correction) relaxed up to 6 Å on each side of the interface, and the same atoms of each slab alone, for up to three pairs of endings. The values are those of the pair with the highest work of separation less the cost of its two cuts, which is the potential's less what the bare slabs gain in DFT. Band edges are those of the unstrained bulk crystals in HSE06, plus any spin–orbit shift from r²SCAN in VASP, lined up by the atoms' potentials in each slab's middle, and followed to the interface along any field there.", "check_against_measurements": {"summary": "The valence offsets were compared with published measurements on 103 pairs, whatever face was measured, and the conduction offsets on 40, many of them derived from measured gaps. They were 0.91 and 0.93 eV off (root mean square). Half of the valence offsets were within 0.38 eV, but 19 missed by over 1 eV, and the worst by 3.9 eV. Sorted afterwards, those with a face that is said to be made neutral by a partly filled plane, or with a warning of a field, did no better than predicting no change, and those with a gap of over 6 eV were about 1.2 eV off. The work and the dipole are unchecked. About a fifth of the library was added after this comparison: most of its magnets, ordered alloys and semimetals, every crystal of over 24 atoms, and those with Pr, Nd or a noble gas.", "properties": {"valence offset": {"bar": "missed, with a mean error in a change of 0.92 eV, against a bar of 0.35 and 1.76 for predicting no change", "least_change_taken_as_resolved": "0.95 eV"}, "conduction offset": {"bar": "missed, with a mean error in a change of 0.70 eV, against a bar of 0.35 and 1.42 for predicting no change", "least_change_taken_as_resolved": "0.95 eV"}}}, "warnings": ["Nothing tests how far the two crystals would react in time, or whether this interface could be grown. Other faces, endings or oxygen contents can give very different values."], "caution": "Some of these results are doubtful; see the notes after them.", "substrate": {"formula": "SnS", "space_group": "Pnma", "lattice_lengths_A": [11.164, 3.962, 4.426], "face": "(100)", "cells_in_the_ending": 1, "outer_planes_before_relaxing": "Sn, S at 0.3 Å, S at 2.6 Å, Sn at 2.9 Å", "on_the_relaxed_bare_face": "each element's outermost atom lies at a depth of 0.0 Å for Sn and 0.4 Å for S", "hse06_gap_eV": 1.23, "r2scan_rvv10_gap_without_spin_orbit_coupling_eV": 1.05, "spin_orbit_coupling_included": true, "bare_ionisation_energy_eV": 4.74, "bare_electron_affinity_eV": 3.51}, "film": {"formula": "LaYO3", "space_group": "Pnma", "lattice_lengths_A": [6.075, 8.487, 5.868], "face": "(100)", "cells_in_the_ending": 1, "outer_planes_before_relaxing": "O₂, LaO at 0.8 Å, Y₂ at 1.2 Å, LaO at 1.5 Å", "on_the_relaxed_bare_face": "each element's outermost atom lies at a depth of 0.0 Å for O, 0.7 Å for La and 0.8 Å for Y", "note": "The lattice lengths are the unstrained crystal's, and the bare levels the strained film's.", "hse06_gap_eV": 6.36, "r2scan_rvv10_gap_without_spin_orbit_coupling_eV": 4.99, "spin_orbit_coupling_included": true, "bare_ionisation_energy_eV": 6.44, "bare_electron_affinity_eV": 0.08}, "fit": "2 cells of LaYO₃(100) on 6 of SnS(100), with [010] along [001], in 105.2 Å² and 216 atoms; the film is strained by +4.3% and +1.3% in the plane and −2.0% along its normal", "values": {"valence_offset_eV": -2.59, "conduction_offset_eV": 2.53, "work_of_separation_J_per_m2": 0.7, "shortest_distance_across_A": 2.2, "interface_dipole_eV": -0.89, "alignment": "straddling (type I), with the lower conduction edge in SnS and the higher valence edge in SnS"}, "standard_errors": {}, "definitions": {"valence_offset_eV": "The film's valence edge less the substrate's.", "conduction_offset_eV": "The film's conduction edge less the substrate's.", "work_of_separation_J_per_m2": "The energy to part the interface into two relaxed slabs, with the film still strained.", "shortest_distance_across_A": "The shortest distance between an atom of the substrate and one of the film.", "interface_dipole_eV": "How far joining raises the film's levels against the substrate's, from where a common vacuum level puts them."}, "search": ["the learned potential PET-MAD, with D3's dispersion, relaxed 32 placings, and has a work of separation of 0.75 J/m² for this one", "SnS ends, before relaxing and in one cell of its face, in Sn, S at 0.3 Å, S at 2.6 Å, Sn at 2.9 Å", "LaYO₃ ends, before relaxing and in one cell of its face, in O₂, LaO at 0.8 Å, Y₂ at 1.2 Å, LaO at 1.5 Å"], "other_endings": [], "bonding": "shortest distance across 2.20 Å (O–Sn, the film's atom first); contacts within 1.17 times their covalent radii and 0.7 Å of both atoms' shortest: O–Sn 3.8 per nm² at 2.20–2.29 Å, Y–S 1.0 per nm² at 2.87 Å, La–S 2.9 per nm² at 3.04–3.63 Å, Y–Sn 1.9 per nm² at 3.35–3.37 Å", "structure": {"cell_A": [[0.0, 8.852, 0.0], [-11.887, 0.0, 0.0], [0.0, 0.0, 51.84]], "symbols": "Sn S S Sn Sn S S Sn Sn S S Sn Sn S S Sn Sn S S Sn Sn S S Sn Sn S S Sn Sn S S Sn Sn S S Sn Sn S S Sn Sn S S Sn Sn S S Sn Sn S S Sn Sn S S Sn Sn S S Sn Sn S S Sn Sn S S Sn Sn S S Sn Sn S S Sn Sn S S Sn Sn S S Sn Sn S S Sn Sn S S Sn Sn S S Sn O O O La Y Y La O O O O O O La Y Y La O O O O O O La Y Y La O O O O O O La Y Y La O O O O O O La Y Y La O O O O O O La Y Y La O O O O O O La Y Y La O O O O O O La Y Y La O O O O O O La Y Y La O O O O O O La Y Y La O O O O O O La Y Y La O O O O O O La Y Y La O O O", "substrate_atoms": 96, "positions_from_the_learned_potential_A": [[-4.96, 3.97, 6.67], [-6.94, 2.23, 7.04], [-4.96, 4.43, 9.24], [-6.94, 1.74, 9.59], [-4.95, 2.77, 12.28], [-6.93, 0.07, 12.63], [-4.95, 2.28, 14.88], [-6.93, 0.56, 15.22], [-4.95, 3.87, 17.87], [-6.93, 2.14, 18.21], [-4.95, 4.36, 20.46], [-6.93, 1.66, 20.8], [-5.03, 2.88, 23.42], [-6.92, 0.17, 23.68], [-4.9, 2.35, 26.02], [-6.8, 0.66, 26.62], [-4.96, 8.39, 6.67], [-6.94, 6.66, 7.04], [-4.96, 0.01, 9.24], [-6.94, 6.16, 9.59], [-4.95, 7.2, 12.28], [-6.93, 4.5, 12.63], [-4.95, 6.71, 14.88], [-6.93, 4.98, 15.22], [-4.95, 8.3, 17.87], [-6.93, 6.57, 18.21], [-4.95, 8.78, 20.46], [-6.93, 6.08, 20.8], [-5.04, 7.23, 23.56], [-6.91, 4.62, 23.63], [-4.94, 6.9, 26.19], [-6.76, 4.84, 26.66], [-1.0, 3.97, 6.67], [-2.98, 2.23, 7.04], [-1.0, 4.43, 9.24], [-2.98, 1.74, 9.59], [-0.99, 2.77, 12.28], [-2.97, 0.07, 12.63], [-0.99, 2.28, 14.88], [-2.97, 0.56, 15.22], [-0.99, 3.87, 17.87], [-2.97, 2.14, 18.21], [-0.99, 4.36, 20.46], [-2.97, 1.66, 20.8], [-0.89, 2.91, 23.42], [-2.94, 0.12, 23.87], [-0.94, 2.44, 26.08], [-2.93, 0.68, 26.3], [-1.0, 8.39, 6.67], [-2.98, 6.66, 7.04], [-1.0, 0.01, 9.24], [-2.98, 6.16, 9.59], [-0.99, 7.2, 12.28], [-2.97, 4.5, 12.63], [-0.99, 6.71, 14.88], [-2.97, 4.98, 15.22], [-0.99, 8.3, 17.87], [-2.97, 6.57, 18.21], [-0.99, 8.78, 20.46], [-2.97, 6.08, 20.8], [-0.9, 7.28, 23.5], [-2.96, 4.61, 23.88], [-1.0, 6.86, 26.22], [-2.99, 5.15, 26.33], [-8.92, 3.97, 6.67], [-10.9, 2.23, 7.04], [-8.92, 4.43, 9.24], [-10.91, 1.74, 9.59], [-8.91, 2.77, 12.28], [-10.9, 0.07, 12.63], [-8.91, 2.28, 14.88], [-10.9, 0.56, 15.22], [-8.91, 3.87, 17.87], [-10.9, 2.14, 18.21], [-8.91, 4.36, 20.46], [-10.9, 1.66, 20.8], [-8.88, 2.9, 23.65], [-10.9, 0.2, 23.62], [-8.9, 2.47, 26.4], [-10.94, 0.65, 26.51], [-8.92, 8.39, 6.67], [-10.9, 6.66, 7.04], [-8.92, 0.01, 9.24], [-10.91, 6.16, 9.59], [-8.91, 7.2, 12.28], [-10.9, 4.5, 12.63], [-8.91, 6.71, 14.88], [-10.9, 4.98, 15.22], [-8.91, 8.3, 17.87], [-10.9, 6.57, 18.21], [-8.91, 8.78, 20.46], [-10.9, 6.08, 20.8], [-8.89, 7.52, 23.02], [-10.88, 4.61, 23.61], [-8.74, 6.48, 27.36], [-11.0, 4.87, 26.58], [-8.9, 0.5, 45.17], [-8.9, 5.25, 45.17], [-6.06, 7.3, 44.68], [-3.64, 2.88, 44.48], [-6.87, 5.2, 44.37], [-6.87, 0.55, 44.37], [-9.73, 7.3, 44.31], [-7.34, 2.87, 44.16], [-5.03, 1.36, 43.22], [-5.03, 4.39, 43.23], [-7.77, 0.08, 42.51], [-7.77, 5.67, 42.51], [-4.45, 7.3, 41.87], [-6.52, 2.88, 41.77], [-3.74, 5.1, 41.48], [-3.74, 0.65, 41.48], [-6.79, 7.3, 41.15], [-8.95, 2.88, 41.26], [-5.5, 1.32, 40.27], [-5.5, 4.44, 40.27], [-8.48, 0.02, 39.65], [-8.48, 5.74, 39.65], [-5.92, 7.3, 38.82], [-3.83, 2.88, 38.74], [-6.68, 5.09, 38.47], [-6.68, 0.66, 38.47], [-9.53, 7.3, 38.21], [-7.44, 2.88, 38.13], [-4.88, 1.32, 37.29], [-4.89, 4.43, 37.29], [-7.84, 0.02, 36.67], [-7.85, 5.74, 36.68], [-4.47, 7.3, 35.84], [-6.56, 2.88, 35.77], [-3.71, 5.09, 35.5], [-3.71, 0.66, 35.5], [-6.8, 7.3, 35.23], [-8.89, 2.88, 35.15], [-5.5, 1.32, 34.32], [-5.5, 4.44, 34.32], [-8.48, 0.02, 33.69], [-8.48, 5.74, 33.7], [-5.91, 7.3, 32.81], [-3.83, 2.87, 32.79], [-6.68, 5.11, 32.54], [-6.7, 0.64, 32.54], [-9.57, 7.27, 32.27], [-7.37, 2.88, 32.22], [-4.88, 1.3, 31.35], [-4.86, 4.45, 31.36], [-7.94, 8.84, 30.75], [-7.92, 5.81, 30.79], [-4.38, 7.3, 29.86], [-6.66, 2.87, 29.9], [-3.84, 4.99, 29.55], [-3.86, 0.73, 29.54], [-6.67, 7.28, 29.41], [-8.96, 2.91, 29.68], [-5.97, 0.91, 28.69], [-5.93, 4.86, 28.72], [-2.96, 0.5, 45.17], [-2.96, 5.25, 45.17], [-0.12, 7.3, 44.68], [-9.58, 2.88, 44.48], [-0.93, 5.2, 44.37], [-0.93, 0.55, 44.37], [-3.79, 7.3, 44.31], [-1.39, 2.87, 44.16], [-10.97, 1.36, 43.22], [-10.97, 4.39, 43.23], [-1.83, 0.08, 42.51], [-1.83, 5.67, 42.51], [-10.39, 7.3, 41.87], [-0.58, 2.88, 41.77], [-9.68, 5.1, 41.48], [-9.69, 0.65, 41.48], [-0.85, 7.3, 41.15], [-3.0, 2.88, 41.26], [-11.45, 1.32, 40.27], [-11.45, 4.44, 40.27], [-2.54, 0.02, 39.65], [-2.53, 5.74, 39.65], [-11.86, 7.3, 38.82], [-9.77, 2.88, 38.74], [-0.74, 5.09, 38.47], [-0.73, 0.66, 38.47], [-3.59, 7.3, 38.21], [-1.49, 2.88, 38.13], [-10.83, 1.32, 37.29], [-10.83, 4.43, 37.29], [-1.9, 0.02, 36.67], [-1.91, 5.74, 36.68], [-10.41, 7.3, 35.84], [-0.61, 2.88, 35.77], [-9.65, 5.09, 35.5], [-9.65, 0.66, 35.5], [-0.86, 7.3, 35.23], [-2.95, 2.88, 35.15], [-11.45, 1.32, 34.32], [-11.45, 4.44, 34.32], [-2.54, 0.02, 33.69], [-2.53, 5.74, 33.7], [-0.08, 7.32, 32.82], [-9.74, 2.92, 32.77], [-0.76, 5.08, 32.5], [-0.76, 0.68, 32.51], [-3.54, 7.3, 32.21], [-1.48, 2.89, 32.09], [-10.83, 1.33, 31.39], [-10.71, 4.65, 31.51], [-1.98, 0.05, 30.63], [-1.99, 5.76, 30.65], [-10.44, 7.36, 30.02], [-0.8, 2.82, 29.67], [-9.67, 5.04, 29.65], [-9.71, 0.78, 29.67], [-0.68, 7.32, 29.35], [-3.06, 2.85, 29.38], [-11.69, 0.9, 28.63], [-11.69, 4.8, 28.67]], "relaxed_positions_A": [[-4.96, 3.97, 6.67], [-6.94, 2.23, 7.04], [-4.96, 4.43, 9.24], [-6.94, 1.74, 9.59], [-4.95, 2.77, 12.28], [-6.93, 0.07, 12.63], [-4.95, 2.28, 14.88], [-6.93, 0.56, 15.22], [-4.95, 3.87, 17.87], [-6.93, 2.14, 18.21], [-4.95, 4.36, 20.46], [-6.93, 1.66, 20.8], [-5.03, 2.9, 23.4], [-6.93, 0.18, 23.7], [-4.9, 2.34, 26.01], [-6.8, 0.66, 26.6], [-4.96, 8.39, 6.67], [-6.94, 6.66, 7.04], [-4.96, 0.01, 9.24], [-6.94, 6.16, 9.59], [-4.95, 7.2, 12.28], [-6.93, 4.5, 12.63], [-4.95, 6.71, 14.88], [-6.93, 4.98, 15.22], [-4.95, 8.3, 17.87], [-6.93, 6.57, 18.21], [-4.95, 8.78, 20.46], [-6.93, 6.08, 20.8], [-5.05, 7.25, 23.55], [-6.93, 4.63, 23.64], [-4.96, 6.88, 26.18], [-6.75, 4.83, 26.67], [-1.0, 3.97, 6.67], [-2.98, 2.23, 7.04], [-1.0, 4.43, 9.24], [-2.98, 1.74, 9.59], [-0.99, 2.77, 12.28], [-2.97, 0.07, 12.63], [-0.99, 2.28, 14.88], [-2.97, 0.56, 15.22], [-0.99, 3.87, 17.87], [-2.97, 2.14, 18.21], [-0.99, 4.36, 20.46], [-2.97, 1.66, 20.8], [-0.9, 2.92, 23.4], [-2.94, 0.11, 23.87], [-0.95, 2.42, 26.07], [-2.92, 0.69, 26.31], [-1.0, 8.39, 6.67], [-2.98, 6.66, 7.04], [-1.0, 0.01, 9.24], [-2.98, 6.16, 9.59], [-0.99, 7.2, 12.28], [-2.97, 4.5, 12.63], [-0.99, 6.71, 14.88], [-2.97, 4.98, 15.22], [-0.99, 8.3, 17.87], [-2.97, 6.57, 18.21], [-0.99, 8.78, 20.46], [-2.97, 6.08, 20.8], [-0.91, 7.29, 23.48], [-2.97, 4.61, 23.89], [-1.0, 6.86, 26.21], [-2.98, 5.17, 26.33], [-8.92, 3.97, 6.67], [-10.9, 2.23, 7.04], [-8.92, 4.43, 9.24], [-10.91, 1.74, 9.59], [-8.91, 2.77, 12.28], [-10.9, 0.07, 12.63], [-8.91, 2.28, 14.88], [-10.9, 0.56, 15.22], [-8.91, 3.87, 17.87], [-10.9, 2.14, 18.21], [-8.91, 4.36, 20.46], [-10.9, 1.66, 20.8], [-8.89, 2.91, 23.62], [-10.91, 0.21, 23.63], [-8.91, 2.44, 26.37], [-10.95, 0.64, 26.49], [-8.92, 8.39, 6.67], [-10.9, 6.66, 7.04], [-8.92, 0.01, 9.24], [-10.91, 6.16, 9.59], [-8.91, 7.2, 12.28], [-10.9, 4.5, 12.63], [-8.91, 6.71, 14.88], [-10.9, 4.98, 15.22], [-8.91, 8.3, 17.87], [-10.9, 6.57, 18.21], [-8.91, 8.78, 20.46], [-10.9, 6.08, 20.8], [-8.9, 7.54, 23.01], [-10.87, 4.61, 23.59], [-8.73, 6.46, 27.35], [-11.0, 4.86, 26.57], [-8.91, 0.5, 45.17], [-8.91, 5.25, 45.17], [-6.06, 7.3, 44.68], [-3.64, 2.88, 44.48], [-6.87, 5.2, 44.37], [-6.87, 0.56, 44.37], [-9.73, 7.31, 44.32], [-7.34, 2.88, 44.17], [-5.03, 1.37, 43.23], [-5.03, 4.39, 43.23], [-7.77, 0.08, 42.52], [-7.77, 5.67, 42.52], [-4.45, 7.3, 41.88], [-6.52, 2.88, 41.78], [-3.74, 5.1, 41.49], [-3.74, 0.65, 41.48], [-6.79, 7.3, 41.16], [-8.95, 2.88, 41.27], [-5.5, 1.32, 40.28], [-5.5, 4.44, 40.28], [-8.48, 0.02, 39.65], [-8.48, 5.74, 39.66], [-5.92, 7.31, 38.83], [-3.83, 2.88, 38.75], [-6.68, 5.09, 38.48], [-6.68, 0.67, 38.48], [-9.53, 7.31, 38.21], [-7.44, 2.88, 38.13], [-4.88, 1.32, 37.3], [-4.89, 4.44, 37.3], [-7.84, 0.02, 36.67], [-7.85, 5.74, 36.68], [-4.47, 7.31, 35.85], [-6.56, 2.88, 35.77], [-3.71, 5.09, 35.5], [-3.71, 0.67, 35.5], [-6.8, 7.3, 35.23], [-8.89, 2.88, 35.16], [-5.5, 1.32, 34.32], [-5.5, 4.44, 34.32], [-8.48, 0.02, 33.7], [-8.48, 5.74, 33.7], [-5.9, 7.31, 32.82], [-3.82, 2.87, 32.78], [-6.68, 5.12, 32.55], [-6.7, 0.64, 32.54], [-9.58, 7.28, 32.28], [-7.36, 2.88, 32.25], [-4.88, 1.27, 31.38], [-4.86, 4.47, 31.38], [-7.94, 8.85, 30.75], [-7.92, 5.81, 30.8], [-4.38, 7.3, 29.86], [-6.66, 2.87, 29.9], [-3.84, 5.0, 29.56], [-3.86, 0.73, 29.55], [-6.67, 7.28, 29.42], [-8.96, 2.91, 29.7], [-5.95, 0.93, 28.7], [-5.92, 4.87, 28.73], [-2.96, 0.5, 45.17], [-2.96, 5.25, 45.17], [-0.12, 7.3, 44.68], [-9.59, 2.88, 44.48], [-0.93, 5.2, 44.37], [-0.93, 0.56, 44.37], [-3.79, 7.31, 44.32], [-1.39, 2.88, 44.17], [-10.97, 1.37, 43.23], [-10.97, 4.39, 43.23], [-1.83, 0.08, 42.52], [-1.83, 5.67, 42.52], [-10.39, 7.3, 41.88], [-0.58, 2.88, 41.78], [-9.69, 5.1, 41.49], [-9.69, 0.65, 41.48], [-0.85, 7.3, 41.16], [-3.01, 2.88, 41.27], [-11.45, 1.32, 40.28], [-11.45, 4.44, 40.28], [-2.54, 0.02, 39.65], [-2.53, 5.74, 39.66], [-11.86, 7.31, 38.83], [-9.77, 2.88, 38.75], [-0.74, 5.09, 38.48], [-0.74, 0.67, 38.48], [-3.59, 7.31, 38.21], [-1.49, 2.88, 38.13], [-10.83, 1.32, 37.3], [-10.83, 4.44, 37.3], [-1.9, 0.02, 36.67], [-1.91, 5.74, 36.68], [-10.41, 7.31, 35.85], [-0.61, 2.88, 35.77], [-9.65, 5.09, 35.5], [-9.65, 0.67, 35.5], [-0.86, 7.3, 35.23], [-2.95, 2.88, 35.16], [-11.45, 1.32, 34.32], [-11.45, 4.44, 34.32], [-2.54, 0.02, 33.7], [-2.53, 5.74, 33.7], [-0.07, 7.32, 32.84], [-9.73, 2.92, 32.77], [-0.76, 5.09, 32.5], [-0.76, 0.69, 32.51], [-3.55, 7.31, 32.21], [-1.48, 2.89, 32.12], [-10.81, 1.3, 31.41], [-10.71, 4.66, 31.51], [-1.98, 0.06, 30.64], [-1.99, 5.74, 30.65], [-10.45, 7.36, 30.02], [-0.81, 2.83, 29.67], [-9.67, 5.04, 29.65], [-9.72, 0.78, 29.67], [-0.68, 7.32, 29.34], [-3.08, 2.85, 29.41], [-11.68, 0.93, 28.64], [-11.68, 4.8, 28.66]], "largest_force_eV_per_A": 0.078}, "notes_on_the_results": {"warnings": ["The joined cell has rearranged, moving an atom of S in SnS by 1.3 Å, and another search could end elsewhere."]}, "run_times": ["structure search with the learned potential PET-MAD and D3 (216 atoms): 581 s on 16 vCPUs (AMD EPYC).", "r²SCAN+rVV10 potentials and edges of a bulk crystal in our DFT code, 2 runs (8 to 20 atoms): 8 s each on 16 vCPUs (AMD EPYC, Intel Xeon).", "HSE06 band edges of a bulk crystal in our DFT code (8 atoms): 20 s on 16 vCPUs (Intel Xeon).", "HSE06 band edges of a bulk crystal in our DFT code (20 atoms): 29 s on 60 vCPUs (AMD EPYC).", "r²SCAN+rVV10 relaxation of a slab in our DFT code, 3 runs (96 to 216 atoms): 102 to 429 s each on 16 vCPUs (AMD EPYC, Intel Xeon).", "r²SCAN+rVV10 single point of a slab in our DFT code, 3 runs (96 to 216 atoms): 72 to 831 s each on 16 vCPUs (AMD EPYC, Intel Xeon)."]}